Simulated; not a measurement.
{"formula": "Ba2PN3", "space_group": "P-1", "property": "effective masses", "method": {"name": "r²SCAN without spin–orbit coupling or phonons, as the bare bands' conductivity masses, averaged over each edge's carriers at 300 K", "program": "The DFT code and BoltzTraP2 26.3.1", "known_error": "In our tests against HSE06 with spin–orbit coupling, r²SCAN's mean masses were 8% off for the electrons of 12 semiconductors and 13% off for the holes of nine, which were mostly too light."}, "notes": ["A carrier's mass is the harmonic mean over directions.", "The distance to the next band is the least at one k-point, among the states within 0.1 eV of the edge.", "Coordinates of k are in the reciprocal axes of the conventional cell.", "The remaining notes are on the crystal's structure and ground state.", "The gap in r²SCAN is typically 20 to 30% too narrow, by our tests."], "structure": {"cell": {"a": 5.942, "b": 6.208, "c": 6.973, "alpha": 72.72, "beta": 66.41, "gamma": 62.31}, "sites": [["Ba", "2i", 0.0752, 0.1921, 0.1602], ["Ba", "2i", 0.3289, 0.5605, 0.3028], ["P", "2i", 0.3744, 0.0552, 0.6797], ["N", "2i", 0.1817, 0.3365, 0.7266], ["N", "2i", 0.3166, 0.9616, 0.4979], ["N", "2i", 0.3914, 0.8489, 0.887]], "relaxed_in": "r²SCAN", "starting_structure": "a guess, made by putting other elements into another crystal's structure, and relaxing or resizing it with learned potentials"}, "values": {"electron_mass_mₑ": 0.77, "electron_masses_by_direction_mₑ": {"at 9° from the normal to the ac plane": 0.43, "at 19° from the normal to the ab plane": 0.88, "at 10° from a": 2.3}, "electron_density_of_states_mass_mₑ": 1.1, "effective_density_of_conduction_states_at_300_K_per_cm3": 3e+19, "conduction_bottom_at": "zone-boundary point k = (0, 0.5, 0.5)", "distance_to_the_next_conduction_band_eV": 0.01, "hole_mass_mₑ": 2.2, "hole_masses_by_direction_mₑ": {"at 19° from b": 1.6, "at 25° from the normal to the ab plane": 1.7, "at 27° from a": 4.7}, "hole_density_of_states_mass_mₑ": 3.8, "effective_density_of_valence_states_at_300_K_per_cm3": 1.8e+20, "valence_top_at": "Γ", "distance_to_the_next_valence_band_eV": 0.19}, "ground_state": {"method": "r²SCAN", "program": "dft", "energy_above_hull_meV_per_atom": 0, "magnetic_order": "none"}, "run_times": {"this_property": ["r²SCAN single point with band energies, 5 runs (12 atoms, 48 k-points): from 9 s (bands at 287 k-points) to 11 s (bands at 148 k-points) on 16 vCPUs, summing to 47 s.", "BoltzTraP2, band interpolation and Boltzmann transport (12 atoms, 4 bands, 666 irreducible k-points): 10 s on 4 vCPUs (Intel Xeon).", "Together these used 13 vCPU-minutes."]}}